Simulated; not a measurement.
{"formula": "Rb4RhGeCl12", "space_group": "P4/mmm", "property": "altermagnetism and spin splitting", "method": {"name": "r²SCAN+rVV10", "program": "dft", "known_error": "Its classing of a given order agreed with a second analysis for all 137 antiferromagnets in our tests, so it is as sure as the calculated order and structure."}, "notes": ["In the calculated order, spins are opposed in all of the Rh–Rh pairs at 6.86 Å and in none at 9.70 Å. The real crystal's pattern can be another.", "The remaining notes are on the crystal's structure and ground state.", "Without a U, the gap in r²SCAN+rVV10 of a compound with moments on an open d shell can be several times too narrow.", "r²SCAN+rVV10 can choose the wrong magnetic order, or give one to a crystal that really has none."], "caution": "The crystal's structure or ground state is in some doubt; see the notes after the results.", "values": {"is_altermagnet": false, "largest_spin_moment_within_a_sphere_μB": 0.61}, "structure": {"cell": {"a": 6.862, "c": 10.001}, "sites": [["Rb", "4i", 0, 0.5, 0.2522], ["Rh", "1a", 0, 0, 0], ["Ge", "1d", 0.5, 0.5, 0.5], ["Cl", "2g", 0, 0, 0.2352], ["Cl", "2h", 0.5, 0.5, 0.268], ["Cl", "4j", 0.2385, 0.2385, 0], ["Cl", "4k", 0.263, 0.263, 0.5]], "relaxed_in": "r²SCAN+rVV10", "starting_structure": "a guess, made by putting other elements into another crystal's structure, and relaxing or resizing it with learned potentials"}, "ground_state": {"method": "r²SCAN+rVV10", "program": "dft", "energy_above_hull_meV_per_atom": 0, "magnetic_order": "antiferromagnetic"}, "notes_on_the_results": {"notes": ["It isn't an altermagnet, since a translation takes one spin's atoms to the other's, which makes the two spins' bands the same at every k-point. None of the orders that were searched is one.", "The remaining notes are on the crystal's structure and ground state.", "The ground state leaves out spin–orbit coupling, which is strong on Rh, and can change or remove the moments, and with them the order and any gap."]}}